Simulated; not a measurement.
{"material": "R-3m MoB₂(10-14) on I-42m Zr₃GeO₈(101)", "family": "metals on semiconductors and insulators", "design": {"substrate": "Zr3GeO8", "film": "MoB2", "fit": 1}, "method": "One abrupt interface between two stoichiometric slabs in vacuum, at 0 K, with the film strained to the substrate. Indices are on the axes of each space group's standard setting. Each crystal was relaxed beforehand in r²SCAN+rVV10 in VASP. The learned potential PET-MAD ranked its faces and endings, and with D3 chose the arrangement, and but for magnetic metals and some other magnets set the film's thinning and inner displacements and each slab's far face, which DFT holds as they are. r²SCAN+rVV10 in our DFT code (PAW, 480 eV, dipole correction) relaxed up to 6 Å on each side of the interface, and the same atoms of each slab alone, for up to three pairs of endings. The values are those of the pair with the highest work of separation less the cost of its two cuts, which is the potential's less what the bare slabs gain in DFT. Band edges are those of the unstrained bulk crystals in HSE06, plus any spin–orbit shift from r²SCAN in VASP, lined up by the atoms' potentials in each slab's middle, and followed to the interface along any field there.", "check_against_measurements": {"summary": "The barriers were compared with published measurements on 249 pairs, whatever face was measured and with a pair's two barriers related by its measured gap, and were 0.45 eV off for electrons and 0.53 for holes (root mean square), with the largest misses on wide gaps. Their differences between two substrates under one metal beat predicting none, though for electrons only narrowly without the gaps of over 5 eV, but those between two metals on one substrate didn't: they were 0.44 eV off against 0.38, though 70% of those measured at 0.2 eV or more had the right sign. The works were compared with those of 62 pairs, mostly from liquid drops on ceramics or glass and then raised by 28% (the median by which the solid metals' calculated surface energies exceed their liquids' measured surface tensions), and were 0.76 J/m² too high on average, most of all on nitrides, SiC and diamond, and their differences were worse than predicting none (1.04 against 0.54 J/m²). The dipole is unchecked. Where two metals' barriers were calculated to differ by 0.65 eV or more, the measured difference was typically a third of that, so a ranking of metals is the calculation's, and may not hold in real contacts. The 25 electron barriers that were calculated at 0.6 eV or less, with 1.5 eV or more for holes, were 0.5 eV too low on average. About a fifth of the library was added after this comparison: most of its magnets, ordered alloys and semimetals, every crystal of over 24 atoms, and those with Pr, Nd or a noble gas. Eleven electron barriers with those metals, seven of them Cr's, were then 0.77 eV off, or 0.43 without Cr on BN, which was 2.2 eV too low. Three more were stopped unfinished.", "properties": {"electron barrier": {"bar": "missed, with an error in a change of substrate of 0.63 eV, against a bar of 0.40 and 1.31 for predicting no change", "least_change_taken_as_resolved": "0.65 eV"}, "hole barrier": {"bar": "missed, with an error in a change of substrate of 0.80 eV, against a bar of 0.40 and 1.71 for predicting no change", "least_change_taken_as_resolved": "0.8 eV"}}, "failed": {"a barrier's change between two metals on one substrate": "an error of 0.44 eV, against a bar of 0.40 and 0.38 for predicting no change", "work of separation": "an error in a change of 1.04 J/m², against a bar of 0.45 and 0.54 for predicting no change"}}, "known_limit": "Against measurements of liquid metals on crystals with a gap, this method's works of separation did worse than predicting no change. They are those of ideal, clean faces, and can be many times the measured ones, above all on diamond, SiC and nitrides. Our DFT code often warns that a k-mesh, which is shifted off Γ, lacks the crystal's symmetry. For 107 bulk crystals with that warning, the HSE06 gaps were within 0.1 eV of VASP's. Its effect on the slabs is untested.", "warnings": ["Nothing tests how far the two crystals would react in time, or whether this interface could be grown. Other faces, endings or oxygen contents can give very different values."], "caution": "Some of these results are doubtful; see the notes after them.", "substrate": {"formula": "Zr3GeO8", "space_group": "I-42m", "lattice_lengths_A": [5.009, 5.009, 10.454], "face": "(101)", "cells_in_the_ending": 1, "outer_planes_before_relaxing": "O, ZrO at 0.6 Å, ZrO at 1.5 Å, O at 1.8 Å (the cut goes through a plane of O₂, and leaves it partly filled, with O)", "on_the_relaxed_bare_face": "each element's outermost atom lies at a depth of 0.0 Å for O, 0.7 Å for Zr and 3.9 Å for Ge", "hse06_gap_eV": 5.72, "r2scan_rvv10_gap_without_spin_orbit_coupling_eV": 4.58, "spin_orbit_coupling_included": true, "bare_ionisation_energy_eV": 7.4, "bare_electron_affinity_eV": 1.69}, "film": {"formula": "MoB2", "space_group": "R-3m", "lattice_lengths_A": [3.009, 3.009, 20.905], "face": "(10-14)", "cells_in_the_ending": 1, "outer_planes_before_relaxing": "MoB₂, MoB₂ at 1.0 Å, MoB₂ at 2.4 Å", "on_the_relaxed_bare_face": "each element's outermost atom lies at a depth of 0.0 Å for B and 0.1 Å for Mo", "note": "The lattice lengths are the unstrained crystal's, and the bare levels the strained film's.", "bare_work_function_eV": 4.97}, "fit": "4 cells of MoB₂(10-14) on 3 of Zr₃GeO₈(101), with [04-4-1] along [1-3-1], in 87.1 Å² and 264 atoms; the film is strained by −3.5% and −3.7% in the plane and +1.6% along its normal", "values": {"electron_barrier_eV": 1.81, "hole_barrier_eV": 3.9, "work_of_separation_J_per_m2": 1.62, "shortest_distance_across_A": 1.4, "interface_dipole_eV": 1.48}, "standard_errors": {}, "definitions": {"electron_barrier_eV": "The substrate's conduction edge less the Fermi level.", "hole_barrier_eV": "The Fermi level less the substrate's valence edge.", "work_of_separation_J_per_m2": "The energy to part the interface into two relaxed slabs, with the film still strained.", "shortest_distance_across_A": "The shortest distance between an atom of the substrate and one of the film.", "interface_dipole_eV": "How far joining raises the film's levels against the substrate's, from where a common vacuum level puts them."}, "search": ["the learned potential PET-MAD, with D3's dispersion, relaxed 48 placings of 3 pairs of endings, and has a work of separation of 1.79 J/m² for this one", "Zr₃GeO₈ ends, before relaxing and in one cell of its face, in O, ZrO at 0.6 Å, ZrO at 1.5 Å, O at 1.8 Å (the cut goes through a plane of O₂, and leaves it partly filled, with O)", "MoB₂ ends, before relaxing and in one cell of its face, in MoB₂, MoB₂ at 1.0 Å, MoB₂ at 2.4 Å"], "other_endings": ["in the same DFT with Zr₃GeO₈ ending in ZrO, O₂ at 0.8 Å, Ge at 1.4 Å, O₂ at 2.0 Å, which ranks 0.08 J/m² behind: electron barrier 2.01 eV, hole barrier 3.71 eV, dipole +1.40 eV and work of separation 1.37 J/m², with a bare ionisation energy of 7.28 eV for Zr₃GeO₈ and B–O nearest across (its joined cell's furthest atom, of B, moved 0.64 Å)", "in the same DFT with Zr₃GeO₈ ending in ZrO, O at 0.3 Å, ZrO at 1.2 Å, O₂ at 1.8 Å, which ranks 0.12 J/m² behind: electron barrier 1.97 eV, hole barrier 3.74 eV, dipole +1.27 eV and work of separation 1.34 J/m², with a bare ionisation energy of 7.44 eV for Zr₃GeO₈ and B–O nearest across (its joined cell's furthest atom, of O, moved 0.94 Å; less sure, for the start of a reaction or of mixing)"], "bonding": "shortest distance across 1.40 Å (B–O, the film's atom first); contacts within 1.17 times their covalent radii and 0.7 Å of both atoms' shortest: B–O 3.4 per nm² at 1.40–1.47 Å, Mo–O 1.1 per nm² at 2.15 Å, B–Zr 4.6 per nm² at 2.46–2.91 Å, Mo–Zr 4.6 per nm² at 2.81–3.69 Å", "structure": {"cell_A": [[7.513, 5.796, 0.0], [-7.513, 5.796, 0.0], [0.0, 0.0, 43.2]], "symbols": "O Ge O O Zr O O Zr O O Zr O O Ge O O Zr O O Zr O O Zr O O Ge O O Zr O O Zr O O Zr O O Ge O O Zr O O Zr O O Zr O O Ge O O Zr O O Zr O O Zr O O Ge O O Zr O O Zr O O Zr O O Ge O O Zr O O Zr O O Zr O O Ge O O Zr O O Zr O O Zr O O Ge O O Zr O O Zr O O Zr O O Ge O O Zr O O Zr O O Zr O O Ge O O Zr O O Zr O O Zr O O Ge O O Zr O O Zr O O Zr O B Mo B B Mo B B Mo B B Mo B B Mo B B Mo B B Mo B B Mo B B Mo B B Mo B B Mo B B Mo B B Mo B B Mo B B Mo B B Mo B B Mo B B Mo B B Mo B B Mo B B Mo B B Mo B B Mo B B Mo B B Mo B B Mo B B Mo B B Mo B B Mo B B Mo B B Mo B B Mo B B Mo B B Mo B B Mo B B Mo B B Mo B B Mo B B Mo B B Mo B", "substrate_atoms": 144, "positions_from_the_learned_potential_A": [[-1.44, 8.46, 6.71], [-0.44, 9.49, 7.65], [-3.43, 5.37, 7.83], [-0.91, 6.12, 7.91], [2.6, 7.27, 8.25], [1.16, 9.22, 8.27], [-3.89, 3.19, 9.22], [-5.03, 5.17, 9.38], [1.02, 7.01, 9.67], [-1.46, 6.6, 10.35], [0.06, 8.49, 10.65], [1.56, 9.8, 10.99], [-3.56, 4.85, 11.19], [2.49, 6.17, 11.71], [1.44, 7.49, 12.28], [-0.99, 8.34, 12.37], [2.5, 9.62, 12.85], [-1.44, 5.8, 13.08], [-4.02, 5.34, 13.8], [-0.0, 7.26, 13.97], [0.99, 9.19, 14.15], [3.57, 8.73, 14.86], [-0.0, 10.7, 15.1], [-0.99, 6.19, 15.58], [1.44, 7.04, 15.67], [2.5, 8.35, 16.23], [1.44, 9.65, 16.79], [-3.49, 4.7, 16.88], [-0.0, 5.99, 17.36], [-1.44, 7.96, 17.6], [0.99, 7.5, 18.32], [-0.0, 9.43, 18.49], [-6.53, 5.56, 18.66], [-3.95, 5.09, 19.38], [2.53, 7.09, 19.56], [-0.98, 8.35, 20.11], [1.39, 9.24, 20.27], [-5.06, 4.78, 20.71], [-1.1, 6.1, 21.34], [1.45, 6.89, 21.34], [-0.02, 8.23, 21.93], [-4.05, 4.36, 22.15], [0.89, 9.83, 23.02], [-2.67, 5.99, 22.96], [-1.39, 7.67, 23.37], [1.24, 7.4, 23.83], [2.55, 9.17, 23.94], [-3.66, 5.09, 24.81], [1.06, 2.66, 6.71], [2.06, 3.69, 7.65], [6.59, 5.37, 7.83], [-5.92, 6.12, 7.91], [-2.41, 7.27, 8.25], [3.67, 3.43, 8.27], [-1.39, 8.99, 9.22], [4.99, 5.17, 9.38], [-3.99, 7.01, 9.67], [-6.47, 6.6, 10.35], [2.56, 2.69, 10.65], [4.06, 4.0, 10.99], [-1.05, 10.65, 11.19], [-2.52, 6.17, 11.71], [-3.57, 7.49, 12.28], [1.52, 2.54, 12.37], [-2.5, 9.62, 12.85], [-6.44, 5.8, 13.08], [5.99, 5.34, 13.8], [-5.01, 7.26, 13.97], [3.49, 3.39, 14.15], [-1.44, 8.73, 14.86], [2.5, 4.91, 15.1], [-5.99, 6.19, 15.58], [-3.57, 7.04, 15.67], [-2.5, 8.35, 16.23], [3.94, 3.86, 16.79], [-0.99, 10.5, 16.88], [-5.01, 5.99, 17.36], [1.07, 2.17, 17.6], [-4.02, 7.5, 18.32], [2.5, 3.63, 18.49], [3.49, 5.56, 18.66], [6.04, 5.05, 19.32], [-2.47, 7.09, 19.56], [1.52, 2.61, 20.16], [3.89, 3.43, 20.27], [4.99, 4.74, 20.69], [-6.16, 6.05, 21.25], [-3.57, 6.85, 21.31], [2.58, 2.44, 21.97], [-1.46, 10.07, 22.05], [3.45, 4.08, 22.98], [7.31, 5.89, 22.85], [1.13, 1.72, 23.34], [-3.85, 7.49, 23.68], [-2.59, 9.08, 24.18], [6.18, 5.03, 24.5], [3.57, 8.46, 6.71], [-2.95, 3.69, 7.65], [1.58, 5.37, 7.83], [4.09, 6.12, 7.91], [0.09, 1.47, 8.25], [-1.34, 3.43, 8.27], [1.11, 3.19, 9.22], [-0.02, 5.17, 9.38], [-1.49, 1.21, 9.67], [3.55, 6.6, 10.35], [-2.45, 2.69, 10.65], [-0.95, 4.0, 10.99], [1.45, 4.85, 11.19], [-0.01, 0.37, 11.71], [-1.07, 1.69, 12.28], [4.02, 8.34, 12.37], [-0.0, 3.82, 12.85], [3.57, 5.8, 13.08], [0.99, 5.34, 13.8], [5.01, 7.26, 13.97], [-1.52, 3.39, 14.15], [1.07, 2.93, 14.86], [-2.5, 4.91, 15.1], [4.02, 6.19, 15.58], [-1.07, 1.24, 15.67], [-0.0, 2.55, 16.23], [-1.07, 3.86, 16.79], [1.52, 4.7, 16.88], [5.01, 5.99, 17.36], [3.57, 7.96, 17.6], [-1.52, 1.71, 18.32], [-2.5, 3.63, 18.49], [-1.52, 5.56, 18.66], [1.08, 5.1, 19.44], [0.07, 1.31, 19.55], [4.01, 8.39, 20.1], [-1.11, 3.49, 20.32], [-0.02, 4.8, 20.79], [3.91, 6.05, 21.23], [-1.09, 1.04, 21.22], [-2.45, 2.47, 21.85], [0.95, 4.33, 22.28], [-1.72, 4.11, 23.01], [2.5, 5.97, 22.85], [3.66, 7.65, 23.22], [-1.35, 1.68, 23.55], [-0.14, 3.22, 23.88], [2.3, 5.37, 24.93], [-1.23, 3.97, 36.3], [0.45, 8.32, 36.36], [2.16, 9.77, 36.49], [2.6, 8.32, 35.84], [4.24, 6.87, 35.43], [-1.58, 2.52, 35.54], [-0.25, 2.52, 34.19], [1.48, 9.77, 34.14], [3.21, 8.32, 34.07], [3.56, 6.87, 33.24], [-2.18, 2.53, 33.16], [-0.44, 1.07, 33.09], [0.87, 9.76, 31.83], [2.61, 8.32, 31.76], [-3.14, 3.97, 31.69], [-2.81, 2.52, 30.88], [-1.05, 1.08, 30.82], [0.69, 8.31, 30.75], [2.0, 8.32, 29.48], [-3.76, 3.98, 29.41], [-2.0, 2.52, 29.32], [5.87, 6.87, 28.51], [0.07, 8.31, 28.46], [1.8, 6.88, 28.38], [-4.39, 3.99, 27.17], [-2.68, 2.51, 27.13], [-1.0, 3.97, 26.77], [-0.53, 2.51, 26.2], [1.15, 6.95, 25.95], [2.87, 8.37, 26.25], [-1.23, 1.08, 36.3], [0.45, 5.42, 36.36], [2.16, 6.87, 36.49], [2.6, 5.42, 35.84], [4.24, 3.97, 35.43], [5.93, 5.42, 35.54], [-0.25, 11.22, 34.19], [1.48, 6.87, 34.14], [3.21, 5.42, 34.07], [3.56, 3.97, 33.24], [5.33, 5.42, 33.16], [-0.44, 9.77, 33.09], [0.87, 6.86, 31.83], [2.61, 5.42, 31.76], [4.38, 6.87, 31.69], [4.7, 5.42, 30.88], [-1.05, 9.76, 30.82], [0.69, 5.42, 30.73], [1.99, 5.42, 29.48], [3.73, 6.87, 29.4], [5.52, 5.43, 29.35], [-1.64, 9.77, 28.53], [0.08, 5.43, 28.42], [1.8, 3.96, 28.41], [3.1, 6.9, 27.1], [4.85, 5.43, 27.17], [-0.99, 1.02, 26.77], [6.78, 5.38, 25.78], [1.17, 4.01, 26.25], [2.94, 5.42, 26.19], [-1.23, 9.77, 36.3], [0.45, 2.52, 36.36], [2.16, 3.97, 36.49], [2.6, 2.53, 35.84], [-3.28, 6.87, 35.43], [-1.58, 8.32, 35.54], [-0.25, 8.32, 34.19], [1.48, 3.97, 34.14], [3.21, 2.52, 34.07], [-3.96, 6.87, 33.24], [-2.18, 8.32, 33.16], [-0.44, 6.87, 33.09], [0.87, 3.97, 31.83], [2.61, 2.52, 31.76], [4.38, 3.97, 31.69], [-2.81, 8.32, 30.88], [-1.04, 6.87, 30.8], [0.7, 2.52, 30.74], [2.01, 2.51, 29.47], [3.74, 3.97, 29.41], [-2.0, 8.31, 29.33], [-1.66, 6.86, 28.47], [0.08, 2.51, 28.44], [-5.69, 6.85, 28.32], [3.14, 3.97, 27.15], [-2.66, 8.34, 27.11], [-0.98, 9.81, 26.88], [-0.55, 8.38, 26.16], [1.14, 1.08, 26.15], [2.89, 2.53, 26.19], [-1.23, 6.87, 36.3], [0.45, 11.22, 36.36], [-5.36, 6.87, 36.49], [-4.91, 5.42, 35.84], [-3.28, 3.97, 35.43], [-1.58, 5.42, 35.54], [-0.25, 5.42, 34.19], [-6.03, 6.87, 34.14], [-4.3, 5.42, 34.07], [-3.96, 3.97, 33.24], [-2.18, 5.42, 33.16], [-0.44, 3.97, 33.09], [0.87, 1.07, 31.83], [-4.9, 5.42, 31.76], [-3.14, 6.87, 31.69], [-2.81, 5.42, 30.87], [-1.04, 3.98, 30.8], [-6.82, 5.42, 30.73], [-5.5, 5.43, 29.49], [-3.76, 6.86, 29.39], [-2.0, 5.43, 29.3], [-1.66, 3.98, 28.49], [0.09, 11.23, 28.48], [1.81, 9.78, 28.42], [-4.38, 6.85, 27.0], [-2.65, 5.41, 27.03], [-0.95, 6.89, 26.74], [-0.56, 5.43, 26.07], [1.13, 9.82, 26.33], [-4.59, 5.37, 25.9]], "relaxed_positions_A": [[-1.44, 8.46, 6.71], [-0.44, 9.49, 7.65], [-3.43, 5.37, 7.83], [-0.91, 6.12, 7.91], [2.6, 7.27, 8.25], [1.16, 9.22, 8.27], [-3.89, 3.19, 9.22], [-5.03, 5.17, 9.38], [1.02, 7.01, 9.67], [-1.46, 6.6, 10.35], [0.06, 8.49, 10.65], [1.56, 9.8, 10.99], [-3.56, 4.85, 11.19], [2.49, 6.17, 11.71], [1.44, 7.49, 12.28], [-0.99, 8.34, 12.37], [2.5, 9.62, 12.85], [-1.44, 5.8, 13.08], [-4.02, 5.34, 13.8], [0.0, 7.26, 13.97], [0.99, 9.19, 14.15], [3.57, 8.73, 14.86], [0.0, 10.7, 15.1], [-0.99, 6.19, 15.58], [1.44, 7.04, 15.67], [2.5, 8.35, 16.23], [1.44, 9.65, 16.79], [-3.49, 4.7, 16.88], [0.0, 5.99, 17.36], [-1.44, 7.96, 17.6], [0.99, 7.5, 18.32], [0.0, 9.43, 18.49], [-6.53, 5.56, 18.66], [-3.95, 5.09, 19.36], [2.52, 7.1, 19.6], [-0.95, 8.32, 20.1], [1.43, 9.21, 20.21], [-5.06, 4.76, 20.71], [-1.13, 6.09, 21.35], [1.42, 6.89, 21.35], [-0.05, 8.24, 21.99], [-4.04, 4.37, 22.14], [0.93, 9.8, 22.97], [-2.68, 6.01, 22.99], [-1.45, 7.71, 23.4], [1.19, 7.36, 23.85], [2.57, 9.21, 24.0], [-3.66, 5.1, 24.87], [1.06, 2.66, 6.71], [2.06, 3.69, 7.65], [6.59, 5.37, 7.83], [-5.92, 6.12, 7.91], [-2.41, 7.27, 8.25], [3.67, 3.43, 8.27], [-1.39, 8.99, 9.22], [4.99, 5.17, 9.38], [-3.99, 7.01, 9.67], [-6.47, 6.6, 10.35], [2.56, 2.69, 10.65], [4.06, 4.0, 10.99], [-1.05, 10.65, 11.19], [-2.52, 6.17, 11.71], [-3.57, 7.49, 12.28], [1.52, 2.54, 12.37], [-2.5, 9.62, 12.85], [-6.44, 5.8, 13.08], [5.99, 5.34, 13.8], [-5.01, 7.26, 13.97], [3.49, 3.39, 14.15], [-1.44, 8.73, 14.86], [2.5, 4.91, 15.1], [-5.99, 6.19, 15.58], [-3.57, 7.04, 15.67], [-2.5, 8.35, 16.23], [3.94, 3.86, 16.79], [-0.99, 10.5, 16.88], [-5.01, 5.99, 17.36], [1.07, 2.17, 17.6], [-4.02, 7.5, 18.32], [2.5, 3.63, 18.49], [3.49, 5.56, 18.66], [6.02, 5.04, 19.27], [-2.47, 7.09, 19.6], [1.53, 2.6, 20.14], [3.92, 3.43, 20.24], [5.0, 4.76, 20.67], [-6.19, 6.01, 21.21], [-3.58, 6.86, 21.31], [2.6, 2.49, 21.99], [-1.39, 10.08, 21.95], [3.48, 4.11, 22.99], [7.32, 5.86, 22.85], [1.1, 1.78, 23.22], [-3.9, 7.48, 23.69], [-2.7, 9.07, 24.34], [6.21, 4.93, 24.4], [3.57, 8.46, 6.71], [-2.95, 3.69, 7.65], [1.58, 5.37, 7.83], [4.09, 6.12, 7.91], [0.09, 1.47, 8.25], [-1.34, 3.43, 8.27], [1.11, 3.19, 9.22], [-0.02, 5.17, 9.38], [-1.49, 1.21, 9.67], [3.55, 6.6, 10.35], [-2.45, 2.69, 10.65], [-0.95, 4.0, 10.99], [1.45, 4.85, 11.19], [-0.01, 0.37, 11.71], [-1.07, 1.69, 12.28], [4.02, 8.34, 12.37], [0.0, 3.82, 12.85], [3.57, 5.8, 13.08], [0.99, 5.34, 13.8], [5.01, 7.26, 13.97], [-1.52, 3.39, 14.15], [1.07, 2.93, 14.86], [-2.5, 4.91, 15.1], [4.02, 6.19, 15.58], [-1.07, 1.24, 15.67], [0.0, 2.55, 16.23], [-1.07, 3.86, 16.79], [1.52, 4.7, 16.88], [5.01, 5.99, 17.36], [3.57, 7.96, 17.6], [-1.52, 1.71, 18.32], [-2.5, 3.63, 18.49], [-1.52, 5.56, 18.66], [1.06, 5.1, 19.42], [0.08, 1.31, 19.59], [4.02, 8.38, 20.09], [-1.1, 3.49, 20.31], [-0.02, 4.82, 20.8], [3.88, 6.04, 21.21], [-1.12, 1.03, 21.21], [-2.46, 2.47, 21.88], [0.96, 4.35, 22.26], [-1.73, 4.12, 23.03], [2.49, 5.98, 22.87], [3.62, 7.67, 23.2], [-1.37, 1.64, 23.55], [-0.17, 3.19, 23.9], [2.24, 5.32, 24.92], [-1.3, 3.92, 36.36], [0.37, 8.27, 36.42], [2.08, 9.72, 36.56], [2.52, 8.27, 35.9], [4.16, 6.82, 35.5], [-1.66, 2.47, 35.61], [-0.32, 2.47, 34.26], [1.4, 9.72, 34.2], [3.13, 8.27, 34.13], [3.48, 6.82, 33.31], [-2.26, 2.47, 33.23], [-0.52, 1.02, 33.16], [0.79, 9.71, 31.9], [2.54, 8.27, 31.82], [-3.21, 3.92, 31.76], [-2.88, 2.47, 30.94], [-1.13, 1.03, 30.86], [0.63, 8.27, 30.8], [1.9, 8.27, 29.53], [-3.84, 3.93, 29.46], [-2.09, 2.47, 29.37], [5.8, 6.82, 28.54], [-0.02, 8.26, 28.5], [1.72, 6.82, 28.45], [-4.49, 3.97, 27.2], [-2.74, 2.47, 27.16], [-1.05, 3.92, 26.81], [-0.58, 2.45, 26.24], [1.09, 6.9, 25.95], [2.8, 8.31, 26.28], [-1.3, 1.02, 36.36], [0.37, 5.37, 36.42], [2.08, 6.82, 36.56], [2.52, 5.37, 35.9], [4.16, 3.92, 35.5], [5.85, 5.37, 35.61], [-0.32, 11.17, 34.26], [1.4, 6.82, 34.2], [3.13, 5.37, 34.13], [3.48, 3.92, 33.31], [5.25, 5.37, 33.23], [-0.52, 9.72, 33.16], [0.79, 6.81, 31.9], [2.54, 5.37, 31.82], [4.3, 6.82, 31.76], [4.63, 5.37, 30.94], [-1.13, 9.72, 30.87], [0.62, 5.37, 30.8], [1.9, 5.37, 29.53], [3.64, 6.82, 29.44], [5.41, 5.38, 29.39], [-1.72, 9.72, 28.57], [-0.01, 5.38, 28.47], [1.73, 3.9, 28.46], [3.0, 6.83, 27.15], [4.77, 5.37, 27.23], [-1.12, 0.95, 26.68], [6.65, 5.31, 25.72], [1.12, 3.95, 26.27], [2.93, 5.36, 26.14], [-1.3, 9.72, 36.36], [0.37, 2.47, 36.42], [2.08, 3.92, 36.56], [2.52, 2.48, 35.9], [-3.35, 6.82, 35.5], [-1.66, 8.27, 35.61], [-0.32, 8.27, 34.26], [1.4, 3.92, 34.2], [3.13, 2.47, 34.13], [-4.03, 6.82, 33.31], [-2.26, 8.27, 33.23], [-0.52, 6.82, 33.16], [0.79, 3.92, 31.9], [2.54, 2.47, 31.82], [4.3, 3.92, 31.76], [-2.88, 8.26, 30.94], [-1.12, 6.82, 30.86], [0.63, 2.47, 30.79], [1.91, 2.45, 29.52], [3.65, 3.91, 29.47], [-2.09, 8.26, 29.38], [-1.73, 6.81, 28.53], [-0.01, 2.45, 28.49], [-5.76, 6.79, 28.37], [3.07, 3.92, 27.19], [-2.73, 8.27, 27.17], [-1.07, 9.78, 26.88], [-0.6, 8.33, 26.21], [1.06, 0.99, 26.2], [2.83, 2.47, 26.23], [-1.3, 6.82, 36.36], [0.37, 11.17, 36.42], [-5.44, 6.82, 36.56], [-4.99, 5.37, 35.9], [-3.35, 3.92, 35.5], [-1.66, 5.37, 35.61], [-0.32, 5.37, 34.26], [-6.11, 6.82, 34.2], [-4.38, 5.37, 34.13], [-4.03, 3.92, 33.31], [-2.26, 5.37, 33.23], [-0.52, 3.92, 33.16], [0.79, 1.02, 31.9], [-4.98, 5.37, 31.82], [-3.21, 6.82, 31.76], [-2.88, 5.37, 30.94], [-1.12, 3.92, 30.85], [-6.89, 5.37, 30.78], [-5.6, 5.38, 29.53], [-3.84, 6.81, 29.44], [-2.09, 5.37, 29.36], [-1.74, 3.92, 28.54], [-0.0, 11.18, 28.54], [1.73, 9.73, 28.45], [-4.45, 6.78, 27.05], [-2.69, 5.36, 27.08], [-1.03, 6.84, 26.75], [-0.58, 5.37, 26.14], [1.04, 9.8, 26.33], [-4.65, 5.33, 25.94]], "largest_force_eV_per_A": 0.066}, "notes_on_the_results": {"warnings": ["Zr₃GeO₈'s bare levels, and so the dipole, are those of its partly filled plane, and may be far from a real surface's. So may the line-up, where the crystals hardly bond.", "The crystals have begun to react or mix, and the values include that. These atoms have lost at least half of their shortest bonds to their own crystal, and are bonded to the other: 1 O of Zr₃GeO₈ (from Zr to B)."]}, "run_times": ["structure search with the learned potential PET-MAD and D3 (264 atoms): 1,009 s on 16 vCPUs (AMD EPYC).", "r²SCAN+rVV10 potentials and edges of a bulk crystal in our DFT code (12 atoms): 9 s on 16 vCPUs (Intel Xeon).", "HSE06 band edges of a bulk crystal in our DFT code (12 atoms): 13 s on 16 vCPUs (AMD EPYC).", "r²SCAN+rVV10 relaxation of a slab in our DFT code, 7 runs (120 to 264 atoms): 91 to 1,389 s each on 16 vCPUs (AMD EPYC, Intel Xeon).", "r²SCAN+rVV10 single point of a slab in our DFT code, 3 runs (264 atoms): 332 to 468 s each on 60 vCPUs (Intel Xeon).", "r²SCAN+rVV10 single point of a slab in our DFT code, 4 runs (120 to 144 atoms): 69 to 253 s each on 16 vCPUs (AMD EPYC, Intel Xeon)."]}